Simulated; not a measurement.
{"series": "Adsorption of InMe3 on bare Al₂O₃", "what_changes": "its form and face", "about": "These values are gathered from the members' own records, and the series may have further members that aren't given here. A pair of members is compared in the methods that have both. The methods disagree on it if two put it in opposite orders, each by more than any stated margin, and it's otherwise too close to tell if one is within that margin. Signs are counted likewise. A percentage is null where the mean size is within the margin. Agreement between methods doesn't show that they're right.", "quantities": [{"quantity": "adsorption energy, in eV", "methods_and_checks": ["Plane-wave PAW DFT, with one adsorbate in a periodic slab's cell. A learned potential proposed the poses, r²SCAN+rVV10 relaxed the best, and the other functionals took its lowest structure, which they relaxed again on metals and left as it was elsewhere, so another form may be lower in them. Each value is for the lowest structure found in which the adsorbate stays whole, counted from the clean slab and the free adsorbate, and is negative for binding. A member that reacted in every start, or in effect in its lowest structure, is missing. Reactions weren't searched for and no barrier was calculated, so a member with no remark on a lower product may be only metastable too. Members can also differ in their cell, as each one's coverage shows, and unlike surfaces in their slab's thickness and in how fully they're ended."], "members": [{"member": "bare α-Al₂O₃(1-102)", "note": "0.8 per nm²; In bonded to the surface's O at 2.16 Å; its class is unchecked against measurements", "r²SCAN+rVV10": -1.84, "rev-vdW-DF2": -1.49, "RPBE-D3": -1.4, "HSE06-D3": -1.93, "ωB97M-V": -1.84}, {"member": "bare amorphous Al₂O₃", "note": "0.9 per nm²; C bonded to the surface's Al at 2.02 Å, with 1 In–C bond much stretched; the search also met a lower product of a reaction, at -2.36 eV in r²SCAN+rVV10; its class is unchecked against measurements; its own record has a doubt. ", "rev-vdW-DF2": -1.61, "RPBE-D3": -1.52, "HSE06-D3": -1.86, "ωB97M-V": -1.73}]}]}